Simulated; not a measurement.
{"material": "P-4m2 Si₃Ge(112) [diamond structure (110)] on Fm-3m Mg₂Si(110)", "family": "junctions of semiconductors and insulators", "design": {"substrate": "Mg2Si", "film": "Si3Ge", "fit": 1}, "method": "One abrupt interface between two stoichiometric slabs in vacuum, at 0 K, with the film strained to the substrate. Indices are on the axes of each space group's standard setting. Each crystal was relaxed beforehand in r²SCAN+rVV10 in VASP. The learned potential PET-MAD ranked its faces and endings, and with D3 chose the arrangement, and but for magnetic metals and some other magnets set the film's thinning and inner displacements and each slab's far face, which DFT holds as they are. r²SCAN+rVV10 in our DFT code (PAW, 480 eV, dipole correction) relaxed up to 6 Å on each side of the interface, and the same atoms of each slab alone, for up to three pairs of endings. The values are those of the pair with the highest work of separation less the cost of its two cuts, which is the potential's less what the bare slabs gain in DFT. Band edges are those of the unstrained bulk crystals in HSE06, plus any spin–orbit shift from r²SCAN in VASP, lined up by the atoms' potentials in each slab's middle, and followed to the interface along any field there.", "check_against_measurements": {"summary": "The valence offsets were compared with published measurements on 103 pairs, whatever face was measured, and the conduction offsets on 40, many of them derived from measured gaps. They were 0.91 and 0.93 eV off (root mean square). Half of the valence offsets were within 0.38 eV, but 19 missed by over 1 eV, and the worst by 3.9 eV. Sorted afterwards, those with a face that is said to be made neutral by a partly filled plane, or with a warning of a field, did no better than predicting no change, and those with a gap of over 6 eV were about 1.2 eV off. The work and the dipole are unchecked. About a fifth of the library was added after this comparison: most of its magnets, ordered alloys and semimetals, every crystal of over 24 atoms, and those with Pr, Nd or a noble gas.", "properties": {"valence offset": {"bar": "missed, with a mean error in a change of 0.92 eV, against a bar of 0.35 and 1.76 for predicting no change", "least_change_taken_as_resolved": "0.95 eV"}, "conduction offset": {"bar": "missed, with a mean error in a change of 0.70 eV, against a bar of 0.35 and 1.42 for predicting no change", "least_change_taken_as_resolved": "0.95 eV"}}}, "known_limit": "Our DFT code often warns that a k-mesh, which is shifted off Γ, lacks the crystal's symmetry. For 107 bulk crystals with that warning, the HSE06 gaps were within 0.1 eV of VASP's. Its effect on the slabs is untested.", "warnings": ["Si₃Ge is a small ordered cell, which stands for a crystal whose mixed atoms are usually disordered. Its gap and band edges may differ from a random one's by a few tenths of an eV.", "Nothing tests how far the two crystals would react in time, or whether this interface could be grown. Other faces, endings or oxygen contents can give very different values."], "caution": "Some of these results are doubtful; see the notes after them.", "substrate": {"formula": "Mg2Si", "space_group": "Fm-3m", "lattice_lengths_A": [6.322, 6.322, 6.322], "face": "(110)", "cells_in_the_ending": 1, "outer_planes_before_relaxing": "Mg₂Si, Mg₂Si at 2.2 Å", "on_the_relaxed_bare_face": "each element's outermost atom lies at a depth of 0.0 Å for Si and 0.1 Å for Mg", "hse06_gap_eV": 0.54, "r2scan_rvv10_gap_without_spin_orbit_coupling_eV": 0.4, "spin_orbit_coupling_included": false, "bare_ionisation_energy_eV": 4.23, "bare_electron_affinity_eV": 3.69}, "film": {"formula": "Si3Ge", "space_group": "P-4m2", "lattice_lengths_A": [3.868, 3.868, 5.496], "face": "(112)", "cells_in_the_ending": 1, "outer_planes_before_relaxing": "Si₃Ge, Si₃Ge at 2.0 Å", "on_the_relaxed_bare_face": "each element's outermost atom lies at a depth of 0.0 Å for Ge and 0.3 Å for Si", "note": "The lattice lengths are the unstrained crystal's, and the bare levels the strained film's.", "hse06_gap_eV": 0.82, "r2scan_rvv10_gap_without_spin_orbit_coupling_eV": 0.47, "spin_orbit_coupling_included": true, "bare_ionisation_energy_eV": 5.23, "bare_electron_affinity_eV": 4.41}, "fit": "2 cells of Si₃Ge(112) on 3 of Mg₂Si(110), with [11-1] along [1-1-2], in 84.8 Å² and 194 atoms; the film is strained by +0.1% and −0.1% in the plane and +0.1% along its normal", "values": {"valence_offset_eV": 0.05, "conduction_offset_eV": 0.34, "work_of_separation_J_per_m2": 1.89, "shortest_distance_across_A": 2.39, "interface_dipole_eV": 1.06, "alignment": "between types I and II, as the two valence edges are nearly level"}, "standard_errors": {}, "definitions": {"valence_offset_eV": "The film's valence edge less the substrate's.", "conduction_offset_eV": "The film's conduction edge less the substrate's.", "work_of_separation_J_per_m2": "The energy to part the interface into two relaxed slabs, with the film still strained.", "shortest_distance_across_A": "The shortest distance between an atom of the substrate and one of the film.", "interface_dipole_eV": "How far joining raises the film's levels against the substrate's, from where a common vacuum level puts them."}, "search": ["the learned potential PET-MAD, with D3's dispersion, relaxed 32 placings, and has a work of separation of 1.93 J/m² for this one", "Mg₂Si ends, before relaxing and in one cell of its face, in Mg₂Si, Mg₂Si at 2.2 Å", "Si₃Ge ends, before relaxing and in one cell of its face, in Si₃Ge, Si₃Ge at 2.0 Å", "Si₃Ge's indices are on its ordered cell's axes, and its (112) is the (110) face of its parent diamond structure", "the far face of Si₃Ge, away from the interface, is capped with hydrogen, which the count of atoms includes"], "other_endings": [], "bonding": "shortest distance across 2.39 Å (Si–Si, the film's atom first); contacts within 1.17 times their covalent radii and 0.7 Å of both atoms' shortest: Si–Si 3.5 per nm² at 2.39–2.47 Å, Ge–Si 1.2 per nm² at 2.47 Å, Si–Mg 10.6 per nm² at 2.73–2.84 Å, Ge–Mg 3.5 per nm² at 2.75–2.81 Å", "structure": {"cell_A": [[4.47, 6.322, 0.0], [-8.94, 6.322, 0.0], [0.0, 0.0, 60.48]], "symbols": "Mg Mg Si Mg Mg Si Mg Mg Si Mg Mg Si Mg Mg Si Mg Mg Si Mg Mg Si Mg Mg Si Mg Mg Si Mg Mg Si Mg Mg Si Mg Mg Si Mg Mg Si Mg Mg Si Mg Mg Si Mg Mg Si Mg Mg Si Mg Mg Si Mg Mg Si Mg Mg Si Mg Mg Si Mg Mg Si Mg Mg Si Mg Mg Si Mg Mg Si Mg Mg Si Mg Mg Si Mg Mg Si Mg Mg Si Mg Mg Si Si Ge Si Si Si Ge Si Si Si Ge Si Si Si Ge Si Si Si Ge Si Si Si Ge Si Si Si Ge Si Si Si Ge Si Si Si Ge Si Si Si Ge Si Si Si Ge Si Si Si Ge Si Si H H H H Si Ge Si Si Si Ge Si Si Si Ge Si Si Si Ge Si Si Si Ge Si Si Si Ge Si Si Si Ge Si Si Si Ge Si Si Si Ge Si Si Si Ge Si Si Si Ge Si Si Si Ge Si Si H H H H", "substrate_atoms": 90, "positions_from_the_learned_potential_A": [[-4.47, 10.93, 8.01], [-4.47, 8.03, 8.01], [-2.24, 9.48, 7.89], [-2.23, 7.93, 10.13], [-2.23, 11.04, 10.13], [-4.47, 6.32, 10.11], [-4.47, 11.06, 12.38], [-4.47, 7.9, 12.38], [-2.24, 9.48, 12.38], [-2.24, 7.9, 14.62], [-6.71, 4.74, 14.62], [-4.47, 6.32, 14.62], [-4.47, 11.06, 16.85], [-4.47, 7.9, 16.85], [-2.24, 9.48, 16.85], [-2.24, 7.9, 19.09], [-2.24, 11.06, 19.09], [-4.47, 6.32, 19.09], [-4.47, 11.06, 21.32], [-4.47, 7.9, 21.32], [-2.24, 9.48, 21.32], [-2.22, 7.89, 23.53], [-2.24, 11.06, 23.53], [-4.47, 6.32, 23.54], [-4.46, 11.03, 25.75], [-4.49, 7.94, 25.74], [-2.24, 9.44, 25.72], [-2.3, 7.95, 28.16], [-6.62, 4.68, 27.85], [-4.51, 6.35, 27.88], [-0.0, 4.61, 8.01], [-0.0, 1.7, 8.01], [2.23, 3.16, 7.89], [-6.7, 7.93, 10.13], [2.24, 4.72, 10.13], [-8.94, 6.32, 10.11], [0.0, 4.74, 12.38], [-0.0, 1.58, 12.38], [2.24, 3.16, 12.38], [-6.71, 7.9, 14.62], [2.24, 4.74, 14.62], [0.0, 0.0, 14.62], [-0.0, 4.74, 16.85], [-0.0, 1.58, 16.85], [2.24, 3.16, 16.85], [-6.71, 7.9, 19.09], [2.24, 4.74, 19.09], [0.0, 0.0, 19.09], [0.0, 4.74, 21.32], [-0.0, 1.58, 21.32], [2.24, 3.16, 21.32], [-6.71, 7.9, 23.53], [2.22, 4.76, 23.53], [4.46, 6.32, 23.54], [-0.01, 4.7, 25.83], [0.01, 1.61, 25.7], [2.23, 3.21, 25.71], [-6.8, 7.96, 27.83], [2.3, 4.69, 28.13], [-4.44, 12.62, 27.9], [-4.47, 4.61, 8.01], [-0.0, 8.03, 8.01], [-2.24, 3.16, 7.89], [-2.23, 1.61, 10.13], [-2.23, 4.72, 10.13], [0.0, 6.32, 10.11], [-4.47, 4.74, 12.38], [0.0, 7.9, 12.38], [-2.24, 3.16, 12.38], [2.24, 7.9, 14.62], [-2.24, 4.74, 14.62], [-0.0, 6.32, 14.62], [-4.47, 4.74, 16.85], [0.0, 7.9, 16.85], [-2.24, 3.16, 16.85], [-2.24, 1.58, 19.09], [-2.24, 4.74, 19.09], [-0.0, 6.32, 19.09], [-4.47, 4.74, 21.32], [0.0, 7.9, 21.32], [-2.24, 3.16, 21.32], [2.21, 7.9, 23.55], [-2.22, 4.74, 23.55], [-0.0, 6.32, 23.58], [-4.5, 4.72, 25.7], [-0.01, 7.95, 25.83], [-2.24, 3.17, 25.78], [-2.03, 1.66, 28.03], [-2.52, 4.64, 28.07], [0.01, 6.33, 27.97], [-2.25, 9.02, 51.36], [-4.51, 3.55, 51.35], [-2.29, 6.68, 51.33], [-4.5, 5.92, 51.33], [-1.15, 5.87, 49.44], [-3.38, 9.85, 49.44], [-5.63, 6.68, 49.42], [-3.38, 2.76, 49.41], [-4.52, 5.87, 47.52], [-2.27, 6.69, 47.5], [-4.5, 3.52, 47.49], [-2.26, 9.08, 47.47], [-3.4, 2.71, 45.58], [-5.62, 6.69, 45.56], [-3.39, 9.84, 45.55], [-1.15, 5.92, 45.54], [-2.27, 9.04, 43.64], [-4.5, 3.53, 43.62], [-2.27, 6.68, 43.61], [-4.5, 5.92, 43.6], [-1.15, 5.88, 41.7], [-3.38, 9.86, 41.68], [-5.62, 6.69, 41.67], [-3.38, 2.77, 41.66], [-4.5, 5.89, 39.76], [-2.26, 6.71, 39.74], [-4.49, 3.54, 39.73], [-2.26, 9.1, 39.72], [-3.38, 2.74, 37.82], [-5.6, 6.72, 37.8], [-3.37, 9.87, 37.79], [-1.13, 5.95, 37.78], [-2.25, 9.07, 35.88], [-4.48, 3.56, 35.86], [-2.25, 6.71, 35.85], [-4.48, 5.95, 35.84], [-1.14, 5.91, 33.92], [-3.36, 9.87, 33.94], [-5.61, 6.73, 33.93], [-3.36, 2.79, 33.9], [-4.51, 5.93, 32.02], [-2.28, 6.77, 31.96], [-4.49, 3.59, 32.0], [-2.24, 9.15, 31.96], [-3.46, 2.9, 30.03], [-5.6, 6.75, 30.05], [-3.32, 9.8, 30.0], [-1.04, 5.82, 30.14], [-2.97, 9.52, 52.57], [-3.75, 3.05, 52.59], [-1.6, 6.16, 52.56], [-5.2, 6.43, 52.55], [2.22, 5.85, 51.36], [-0.04, 0.39, 51.35], [2.18, 3.52, 51.33], [-0.03, 2.76, 51.33], [-5.62, 9.03, 49.44], [1.09, 6.69, 49.44], [-1.16, 3.52, 49.42], [-7.85, 5.92, 49.41], [-0.04, 2.71, 47.52], [2.2, 3.53, 47.5], [-0.03, 0.36, 47.49], [2.21, 5.92, 47.47], [-7.87, 5.87, 45.58], [-1.15, 3.53, 45.56], [1.08, 6.68, 45.55], [-5.62, 9.08, 45.54], [2.2, 5.88, 43.64], [-0.03, 0.37, 43.62], [2.2, 3.52, 43.61], [-0.03, 2.76, 43.6], [-5.62, 9.05, 41.7], [1.09, 6.7, 41.68], [-1.15, 3.53, 41.67], [-7.85, 5.93, 41.66], [-0.03, 2.73, 39.76], [2.21, 3.55, 39.74], [-0.02, 0.38, 39.73], [2.22, 5.94, 39.72], [-7.85, 5.9, 37.82], [-1.13, 3.56, 37.8], [1.1, 6.71, 37.79], [-5.6, 9.11, 37.78], [2.22, 5.91, 35.88], [-0.01, 0.4, 35.86], [2.22, 3.55, 35.85], [-0.01, 2.79, 35.84], [-5.61, 9.07, 33.96], [1.12, 6.72, 33.89], [-1.13, 3.56, 33.92], [-7.82, 5.94, 33.9], [-0.02, 2.72, 32.03], [2.23, 3.52, 32.0], [0.0, 0.37, 31.98], [2.27, 5.9, 31.93], [-7.91, 5.88, 30.02], [-0.97, 3.38, 29.98], [1.04, 6.84, 30.16], [-5.63, 9.21, 29.97], [1.5, 6.36, 52.57], [-8.22, 6.21, 52.59], [-6.07, 9.32, 52.56], [-0.73, 3.27, 52.55]], "relaxed_positions_A": [[-4.47, 10.93, 8.01], [-4.47, 8.03, 8.01], [-2.24, 9.48, 7.89], [-2.23, 7.93, 10.13], [-2.23, 11.04, 10.13], [-4.47, 6.32, 10.11], [-4.47, 11.06, 12.38], [-4.47, 7.9, 12.38], [-2.24, 9.48, 12.38], [-2.24, 7.9, 14.62], [-6.71, 4.74, 14.62], [-4.47, 6.32, 14.62], [-4.47, 11.06, 16.85], [-4.47, 7.9, 16.85], [-2.24, 9.48, 16.85], [-2.24, 7.9, 19.09], [-2.24, 11.06, 19.09], [-4.47, 6.32, 19.09], [-4.47, 11.06, 21.32], [-4.47, 7.9, 21.32], [-2.24, 9.48, 21.32], [-2.22, 7.89, 23.54], [-2.24, 11.06, 23.54], [-4.47, 6.32, 23.55], [-4.45, 11.02, 25.76], [-4.49, 7.95, 25.75], [-2.23, 9.43, 25.73], [-2.33, 7.97, 28.18], [-6.61, 4.68, 27.87], [-4.52, 6.38, 27.9], [-0.0, 4.61, 8.01], [-0.0, 1.7, 8.01], [2.23, 3.16, 7.89], [-6.7, 7.93, 10.13], [2.24, 4.72, 10.13], [-8.94, 6.32, 10.11], [0.0, 4.74, 12.38], [0.0, 1.58, 12.38], [2.24, 3.16, 12.38], [-6.71, 7.9, 14.62], [2.24, 4.74, 14.62], [0.0, 0.0, 14.62], [0.0, 4.74, 16.85], [0.0, 1.58, 16.85], [2.24, 3.16, 16.85], [-6.71, 7.9, 19.09], [2.24, 4.74, 19.09], [0.0, 0.0, 19.09], [0.0, 4.74, 21.32], [0.0, 1.58, 21.32], [2.24, 3.16, 21.32], [-6.71, 7.91, 23.54], [2.21, 4.76, 23.54], [4.47, 6.32, 23.56], [0.0, 4.7, 25.85], [0.02, 1.61, 25.72], [2.22, 3.21, 25.72], [-6.79, 7.96, 27.86], [2.32, 4.66, 28.15], [-4.43, 12.59, 27.92], [-4.47, 4.61, 8.01], [-0.0, 8.03, 8.01], [-2.24, 3.16, 7.89], [-2.23, 1.61, 10.13], [-2.23, 4.72, 10.13], [0.0, 6.32, 10.11], [-4.47, 4.74, 12.38], [0.0, 7.9, 12.38], [-2.24, 3.16, 12.38], [2.24, 7.9, 14.62], [-2.24, 4.74, 14.62], [0.0, 6.32, 14.62], [-4.47, 4.74, 16.85], [0.0, 7.9, 16.85], [-2.24, 3.16, 16.85], [-2.24, 1.58, 19.09], [-2.24, 4.74, 19.09], [0.0, 6.32, 19.09], [-4.47, 4.74, 21.32], [0.0, 7.9, 21.32], [-2.24, 3.16, 21.32], [2.22, 7.9, 23.56], [-2.22, 4.74, 23.56], [-0.0, 6.32, 23.59], [-4.5, 4.72, 25.71], [-0.0, 7.94, 25.85], [-2.24, 3.17, 25.81], [-1.97, 1.67, 28.07], [-2.6, 4.6, 28.12], [0.02, 6.33, 28.03], [-2.24, 9.02, 51.41], [-4.5, 3.55, 51.4], [-2.28, 6.68, 51.38], [-4.49, 5.93, 51.38], [-1.15, 5.87, 49.49], [-3.37, 9.85, 49.49], [-5.62, 6.69, 49.47], [-3.37, 2.76, 49.46], [-4.51, 5.87, 47.56], [-2.27, 6.7, 47.55], [-4.5, 3.52, 47.54], [-2.25, 9.09, 47.52], [-3.39, 2.71, 45.63], [-5.62, 6.69, 45.61], [-3.39, 9.84, 45.6], [-1.15, 5.92, 45.59], [-2.27, 9.04, 43.69], [-4.49, 3.54, 43.67], [-2.26, 6.69, 43.66], [-4.49, 5.93, 43.65], [-1.14, 5.89, 41.75], [-3.37, 9.87, 41.73], [-5.61, 6.7, 41.72], [-3.37, 2.77, 41.71], [-4.49, 5.9, 39.81], [-2.25, 6.71, 39.79], [-4.49, 3.54, 39.78], [-2.25, 9.1, 39.77], [-3.37, 2.74, 37.87], [-5.6, 6.72, 37.85], [-3.36, 9.87, 37.84], [-1.12, 5.95, 37.83], [-2.25, 9.07, 35.93], [-4.47, 3.57, 35.91], [-2.24, 6.72, 35.9], [-4.47, 5.96, 35.89], [-1.14, 5.91, 33.95], [-3.36, 9.87, 33.98], [-5.6, 6.74, 33.98], [-3.35, 2.79, 33.96], [-4.51, 5.93, 32.06], [-2.28, 6.76, 31.99], [-4.48, 3.58, 32.07], [-2.23, 9.15, 32.01], [-3.48, 2.92, 30.08], [-5.59, 6.74, 30.09], [-3.31, 9.81, 30.04], [-1.03, 5.78, 30.16], [-2.96, 9.52, 52.62], [-3.74, 3.05, 52.64], [-1.6, 6.17, 52.61], [-5.2, 6.43, 52.6], [2.23, 5.86, 51.41], [-0.03, 0.39, 51.4], [2.19, 3.52, 51.38], [-0.02, 2.77, 51.38], [-5.62, 9.03, 49.49], [1.1, 6.69, 49.49], [-1.15, 3.53, 49.47], [-7.84, 5.92, 49.46], [-0.04, 2.71, 47.56], [2.2, 3.54, 47.55], [-0.03, 0.36, 47.54], [2.22, 5.92, 47.52], [-7.86, 5.87, 45.63], [-1.15, 3.53, 45.61], [1.08, 6.68, 45.6], [-5.62, 9.08, 45.59], [2.2, 5.88, 43.69], [-0.02, 0.38, 43.67], [2.21, 3.53, 43.66], [-0.02, 2.77, 43.65], [-5.61, 9.05, 41.75], [1.1, 6.71, 41.73], [-1.14, 3.53, 41.72], [-7.84, 5.93, 41.71], [-0.02, 2.73, 39.81], [2.22, 3.55, 39.79], [-0.02, 0.38, 39.78], [2.22, 5.94, 39.77], [-7.84, 5.9, 37.87], [-1.13, 3.56, 37.85], [1.11, 6.71, 37.84], [-5.6, 9.11, 37.83], [2.22, 5.91, 35.93], [-0.0, 0.41, 35.91], [2.23, 3.56, 35.9], [-0.0, 2.8, 35.89], [-5.6, 9.09, 34.0], [1.12, 6.72, 33.93], [-1.13, 3.56, 33.97], [-7.81, 5.93, 33.96], [-0.01, 2.72, 32.09], [2.23, 3.53, 32.03], [0.02, 0.38, 32.03], [2.28, 5.91, 31.98], [-7.91, 5.88, 30.06], [-0.98, 3.35, 30.03], [1.03, 6.87, 30.21], [-5.62, 9.19, 30.02], [1.51, 6.36, 52.62], [-8.21, 6.21, 52.64], [-6.07, 9.33, 52.61], [-0.73, 3.27, 52.6]], "largest_force_eV_per_A": 0.019}, "notes_on_the_results": {"warnings": ["Alone, the slab of Si₃Ge has states deep in its gap, as a face that isn't fully reconstructed does. Its bare levels, the dipole and the work may therefore be far from a real surface's, and so may the line-up where the crystals hardly bond."]}, "run_times": ["structure search with the learned potential PET-MAD and D3 (194 atoms): 276 s on 16 vCPUs (AMD EPYC).", "r²SCAN+rVV10 potentials and edges of a bulk crystal in our DFT code, 2 runs (3 to 4 atoms): 4 to 5 s each on 16 vCPUs (AMD EPYC).", "HSE06 band edges of a bulk crystal in our DFT code, 2 runs (3 to 4 atoms): 7 s each on 16 vCPUs (AMD EPYC).", "r²SCAN+rVV10 relaxation of a slab in our DFT code, 3 runs (90 to 194 atoms): 81 to 576 s each on 16 vCPUs (Intel Xeon).", "r²SCAN+rVV10 single point of a slab in our DFT code, 3 runs (90 to 194 atoms): 71 to 383 s each on 16 vCPUs (Intel Xeon)."]}